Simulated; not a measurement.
{"material": "P-3m1 SnSe₂(0001) on R3m MoS₂(0001)", "family": "junctions of semiconductors and insulators", "design": {"substrate": "MoS2 R3m", "film": "SnSe2", "fit": 1}, "method": "One abrupt interface between two stoichiometric slabs in vacuum, at 0 K, with the film strained to the substrate. Indices are on the axes of each space group's standard setting. Each crystal was relaxed beforehand in r²SCAN+rVV10 in VASP. The learned potential PET-MAD ranked its faces and endings, and with D3 chose the arrangement, and but for magnetic metals and some other magnets set the film's thinning and inner displacements and each slab's far face, which DFT holds as they are. r²SCAN+rVV10 in our DFT code (PAW, 480 eV, dipole correction) relaxed up to 6 Å on each side of the interface, and the same atoms of each slab alone, for up to three pairs of endings. The values are those of the pair with the highest work of separation less the cost of its two cuts, which is the potential's less what the bare slabs gain in DFT. Band edges are those of the unstrained bulk crystals in HSE06, plus any spin–orbit shift from r²SCAN in VASP, lined up by the atoms' potentials in each slab's middle, and followed to the interface along any field there.", "check_against_measurements": {"summary": "The valence offsets were compared with published measurements on 103 pairs, whatever face was measured, and the conduction offsets on 40, many of them derived from measured gaps. They were 0.91 and 0.93 eV off (root mean square). Half of the valence offsets were within 0.38 eV, but 19 missed by over 1 eV, and the worst by 3.9 eV. Sorted afterwards, those with a face that is said to be made neutral by a partly filled plane, or with a warning of a field, did no better than predicting no change, and those with a gap of over 6 eV were about 1.2 eV off. The work and the dipole are unchecked. About a fifth of the library was added after this comparison: most of its magnets, ordered alloys and semimetals, every crystal of over 24 atoms, and those with Pr, Nd or a noble gas.", "properties": {"valence offset": {"bar": "missed, with a mean error in a change of 0.92 eV, against a bar of 0.35 and 1.76 for predicting no change", "least_change_taken_as_resolved": "0.95 eV"}, "conduction offset": {"bar": "missed, with a mean error in a change of 0.70 eV, against a bar of 0.35 and 1.42 for predicting no change", "least_change_taken_as_resolved": "0.95 eV"}}}, "known_limit": "Our DFT code often warns that a k-mesh, which is shifted off Γ, lacks the crystal's symmetry. For 107 bulk crystals with that warning, the HSE06 gaps were within 0.1 eV of VASP's. Its effect on the slabs is untested.", "warnings": ["Nothing tests how far the two crystals would react in time, or whether this interface could be grown. Other faces, endings or oxygen contents can give very different values."], "substrate": {"formula": "MoS2", "space_group": "R3m", "lattice_lengths_A": [3.178, 3.178, 18.608], "face": "(0001)", "cells_in_the_ending": 1, "outer_planes_before_relaxing": "S, Mo at 1.6 Å", "on_the_relaxed_bare_face": "each element's outermost atom lies at a depth of 0.0 Å for S and 1.6 Å for Mo", "hse06_gap_eV": 1.41, "r2scan_rvv10_gap_without_spin_orbit_coupling_eV": 1.02, "spin_orbit_coupling_included": true, "bare_ionisation_energy_eV": 5.74, "bare_electron_affinity_eV": 4.32}, "film": {"formula": "SnSe2", "space_group": "P-3m1", "lattice_lengths_A": [3.835, 3.835, 6.22], "face": "(0001)", "cells_in_the_ending": 1, "outer_planes_before_relaxing": "Se, Sn at 1.6 Å", "on_the_relaxed_bare_face": "each element's outermost atom lies at a depth of 0.0 Å for Se and 1.6 Å for Sn", "note": "The lattice lengths are the unstrained crystal's, and the bare levels the strained film's.", "hse06_gap_eV": 1.27, "r2scan_rvv10_gap_without_spin_orbit_coupling_eV": 0.89, "spin_orbit_coupling_included": true, "bare_ionisation_energy_eV": 6.26, "bare_electron_affinity_eV": 4.99}, "fit": "3 cells of SnSe₂(0001) on 4 of MoS₂(0001), with [01-10] along [1-210], in 35.0 Å² and 84 atoms; the film is strained by −4.3% and −4.3% in the plane and +4.2% along its normal", "values": {"valence_offset_eV": -0.6, "conduction_offset_eV": -0.75, "work_of_separation_J_per_m2": 0.28, "shortest_distance_across_A": 3.46, "interface_dipole_eV": -0.08, "alignment": "staggered (type II), with the lower conduction edge in SnSe₂ and the higher valence edge in MoS₂"}, "standard_errors": {}, "definitions": {"valence_offset_eV": "The film's valence edge less the substrate's.", "conduction_offset_eV": "The film's conduction edge less the substrate's.", "work_of_separation_J_per_m2": "The energy to part the interface into two relaxed slabs, with the film still strained.", "shortest_distance_across_A": "The shortest distance between an atom of the substrate and one of the film.", "interface_dipole_eV": "How far joining raises the film's levels against the substrate's, from where a common vacuum level puts them."}, "search": ["the learned potential PET-MAD, with D3's dispersion, relaxed 32 placings, and has a work of separation of 0.33 J/m² for this one", "MoS₂ ends, before relaxing and in one cell of its face, in S, Mo at 1.6 Å", "SnSe₂ ends, before relaxing and in one cell of its face, in Se, Sn at 1.6 Å"], "other_endings": [], "bonding": "shortest distance across 3.46 Å (Se–S, the film's atom first); contacts within 1.17 times their covalent radii and 0.7 Å of both atoms' shortest: none", "structure": {"cell_A": [[6.355, 0.0, 0.0], [-3.178, 5.504, 0.0], [0.0, 0.0, 61.44]], "symbols": "S Mo S S Mo S S Mo S S Mo S S Mo S S Mo S S Mo S S Mo S S Mo S S Mo S S Mo S S Mo S S Mo S S Mo S S Mo S S Mo S Se Sn Se Se Sn Se Se Sn Se Se Sn Se Se Sn Se Se Sn Se Se Sn Se Se Sn Se Se Sn Se Se Sn Se Se Sn Se Se Sn Se", "substrate_atoms": 48, "positions_from_the_learned_potential_A": [[1.59, 0.93, 6.96], [1.59, 2.76, 8.52], [1.59, 0.93, 10.07], [-0.0, 0.0, 13.1], [-0.0, 1.83, 14.66], [0.0, 0.0, 16.21], [-0.0, 1.83, 19.31], [1.59, 0.92, 20.86], [0.0, 1.83, 22.42], [1.59, 0.9, 25.44], [1.59, 2.73, 26.99], [1.6, 0.89, 28.55], [-0.0, 3.68, 6.96], [3.18, 0.01, 8.52], [-0.0, 3.68, 10.07], [4.77, 2.75, 13.1], [-1.59, 4.59, 14.66], [-1.59, 2.75, 16.21], [-1.59, 4.59, 19.31], [-0.0, 3.67, 20.86], [-1.59, 4.59, 22.42], [0.0, 3.65, 25.44], [0.01, 5.48, 27.0], [0.0, 3.65, 28.56], [4.76, 0.93, 6.96], [-1.59, 2.76, 8.52], [4.76, 0.93, 10.07], [3.18, 0.0, 13.1], [3.18, 1.83, 14.66], [3.18, 0.0, 16.21], [3.18, 1.83, 19.31], [4.77, 0.92, 20.86], [3.18, 1.83, 22.42], [4.77, 0.9, 25.44], [4.77, 2.74, 27.0], [4.77, 0.91, 28.55], [3.18, 3.68, 6.96], [-0.0, 0.01, 8.52], [3.18, 3.68, 10.07], [1.59, 2.75, 13.1], [1.59, 4.59, 14.66], [1.59, 2.75, 16.21], [1.59, 4.59, 19.31], [3.18, 3.67, 20.86], [1.59, 4.59, 22.42], [3.18, 3.65, 25.44], [3.18, 5.49, 26.99], [3.17, 3.65, 28.55], [3.21, 5.31, 54.48], [-1.03, 5.31, 52.86], [4.27, 3.47, 51.23], [3.21, 5.31, 48.04], [-1.03, 5.31, 46.41], [4.27, 3.47, 44.78], [3.21, 5.31, 41.56], [-1.03, 5.31, 39.93], [4.27, 3.47, 38.3], [3.22, 5.31, 35.13], [-1.02, 5.31, 33.5], [4.28, 3.47, 31.88], [3.21, 1.64, 54.48], [5.33, 1.64, 52.86], [1.09, 5.31, 51.23], [3.21, 1.64, 48.04], [5.33, 1.64, 46.41], [1.09, 5.31, 44.78], [3.21, 1.64, 41.56], [5.33, 1.64, 39.93], [1.09, 5.31, 38.3], [3.21, 1.64, 35.13], [5.33, 1.64, 33.51], [1.1, 5.31, 31.87], [0.03, 3.48, 54.48], [2.15, 3.48, 52.86], [1.09, 1.64, 51.23], [0.03, 3.47, 48.04], [2.15, 3.48, 46.41], [1.09, 1.64, 44.78], [0.03, 3.47, 41.56], [2.15, 3.48, 39.93], [1.09, 1.64, 38.3], [0.04, 3.48, 35.13], [2.15, 3.48, 33.5], [1.09, 1.65, 31.88]], "relaxed_positions_A": [[1.59, 0.93, 6.96], [1.59, 2.76, 8.52], [1.59, 0.93, 10.07], [0.0, 0.0, 13.1], [0.0, 1.83, 14.66], [0.0, 0.0, 16.21], [0.0, 1.83, 19.31], [1.59, 0.92, 20.86], [0.0, 1.83, 22.42], [1.59, 0.9, 25.44], [1.59, 2.73, 26.99], [1.6, 0.89, 28.55], [-0.0, 3.68, 6.96], [3.18, 0.01, 8.52], [-0.0, 3.68, 10.07], [4.77, 2.75, 13.1], [-1.59, 4.59, 14.66], [-1.59, 2.75, 16.21], [-1.59, 4.59, 19.31], [0.0, 3.67, 20.86], [-1.59, 4.59, 22.42], [0.0, 3.65, 25.44], [0.01, 5.48, 27.0], [0.0, 3.65, 28.56], [4.76, 0.93, 6.96], [-1.59, 2.76, 8.52], [4.76, 0.93, 10.07], [3.18, 0.0, 13.1], [3.18, 1.83, 14.66], [3.18, 0.0, 16.21], [3.18, 1.83, 19.31], [4.77, 0.92, 20.86], [3.18, 1.83, 22.42], [4.77, 0.9, 25.44], [4.77, 2.74, 27.0], [4.77, 0.91, 28.55], [3.18, 3.68, 6.96], [-0.0, 0.01, 8.52], [3.18, 3.68, 10.07], [1.59, 2.75, 13.1], [1.59, 4.59, 14.66], [1.59, 2.75, 16.21], [1.59, 4.59, 19.31], [3.18, 3.67, 20.86], [1.59, 4.59, 22.42], [3.18, 3.65, 25.44], [3.18, 5.49, 26.99], [3.17, 3.65, 28.55], [3.21, 5.31, 54.48], [-1.03, 5.31, 52.86], [4.27, 3.47, 51.23], [3.21, 5.31, 48.04], [-1.03, 5.31, 46.41], [4.27, 3.47, 44.78], [3.21, 5.31, 41.56], [-1.03, 5.31, 39.93], [4.27, 3.47, 38.3], [3.22, 5.31, 35.13], [-1.02, 5.31, 33.5], [4.28, 3.47, 31.88], [3.21, 1.64, 54.48], [5.33, 1.64, 52.86], [1.09, 5.31, 51.23], [3.21, 1.64, 48.04], [5.33, 1.64, 46.41], [1.09, 5.31, 44.78], [3.21, 1.64, 41.56], [5.33, 1.64, 39.93], [1.09, 5.31, 38.3], [3.21, 1.64, 35.13], [5.33, 1.64, 33.51], [1.1, 5.31, 31.87], [0.03, 3.48, 54.48], [2.15, 3.48, 52.86], [1.09, 1.64, 51.23], [0.03, 3.47, 48.04], [2.15, 3.48, 46.41], [1.09, 1.64, 44.78], [0.03, 3.47, 41.56], [2.15, 3.48, 39.93], [1.09, 1.64, 38.3], [0.04, 3.48, 35.13], [2.15, 3.48, 33.5], [1.09, 1.65, 31.88]], "largest_force_eV_per_A": 0.075}, "run_times": ["structure search with the learned potential PET-MAD and D3 (84 atoms): 119 s on 16 vCPUs (Intel Xeon).", "r²SCAN+rVV10 potentials and edges of a bulk crystal in our DFT code, 2 runs (3 atoms): 5 to 9 s each on 16 vCPUs (AMD EPYC, Intel Xeon).", "HSE06 band edges of a bulk crystal in our DFT code, 2 runs (3 atoms): 6 to 17 s each on 16 vCPUs (AMD EPYC).", "r²SCAN+rVV10 relaxation of a slab in our DFT code, 3 runs (36 to 84 atoms): 36 to 130 s each on 16 vCPUs (AMD EPYC).", "r²SCAN+rVV10 single point of a slab in our DFT code, 3 runs (36 to 84 atoms): 16 to 98 s each on 16 vCPUs (AMD EPYC)."]}